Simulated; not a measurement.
{"property": "cleavage", "host": "ScN", "host_structure": "rock-salt", "plane": "(2 1 1)", "series": ["The cleavage of rock-salt ScN", "The cleavage of rock-salt crystals on (2 1 1)"], "definition": "The work of separation is the energy to part the crystal at a cut, per unit area, and so is the sum of the two new faces' energies. The rigid one moves the two sides apart with no atom relaxed, and the traction is its slope with the opening. The cut is the one with the lowest relaxed work that was found in the plane's own cell, and the lowest work also counts any wider cell that was searched. Griffith's toughness is the stress intensity at which a sharp mode-I crack on this plane releases the lowest work, by anisotropic elasticity in plane strain. It is given as a range over the directions of the crack's front. It leaves out lattice trapping and plastic flow, so a ductile metal's real toughness is far higher. The z axis is the plane's normal, so a slab's upper face is (2 1 1).", "method": "r²SCAN in VASP 6.6.1 (a patched build), on 34 atoms that are 15.6 Å thick, in a cell of 3.18 × 7.79 Å, with about 12.5 Å of vacuum once they're apart. The learned potential PET-MAD ranked 2 cuts of the plane's own cell, and searched the lowest for other forms, in 92 relaxations from shakes and bursts of heat. It searched 3 doubled cells likewise, for reconstructions and stepped cuts, in 3094 more. r²SCAN then relaxed the starts that are listed, and every value and structure here is DFT's. No atom was added or removed, and a reconstruction of a longer period would be missed. Forms in which N or O pairs as in a molecule were left out, where there was any other. Proposed forms in which a layer peels off were left out, since in a metastable crystal they begin another phase. So were clean faces on which the search's heat or hard shakes had put an atom on another element's site, or sunk one metal below another, which takes diffusion. The slab's middle, with 10 of its atoms, was held as in the crystal. The rest was relaxed on 8 k-points, and the energy is on 20 k-points, with Gaussian smearing of 0.07 eV and, where its faces differ, a dipole correction. A relaxation had that only if the slab has a gap and its two vacuum levels differ by over 1 eV. The closed cell has the same points in the plane, and its cut was opened by lengthening its third vector. All values are from plane waves to 600 eV and the PAW datasets Sc_sv_GW and N_GW_new. Stresses were corrected for the basis's Pulay stress. Moments, parallel on each face, were tried on the atoms that lose bonds, in the rigid cut and in any low slab with a gap under 0.6 eV. A magnetic state is given if it's over 4 meV lower, so where moments are just setting in, a traction can be too high by a few per cent of the peak. PBEsol and r²SCAN+rVV10 repeated the key energies, and the traction at r²SCAN's peak, as single points on its structures, strained to their own lattices, but for r²SCAN+rVV10, which is on r²SCAN's. HSE06 repeated the relaxed work on the unstrained structures and 8 k-points, with r²SCAN's change to the finer mesh added. The other functionals had the starting moments of r²SCAN's magnetic states, and tried no others. Bader's charges are from critic2. Neighbours are listed out to 2.74 Å, or to 1.22 times the nearest one's distance if that is more, and gaps are those on the k-mesh. There is no spin–orbit coupling, zero-point motion or temperature.", "known_errors": "On the cases calculated so far, the main method missed its check against published measurements, most of them taken from abstracts or at second hand: Griffith's toughness was off by 31% (0.18 MPa√m) at the median of 37 measured planes of brittle crystals, and too low in 25, and the order was right in 92% of the pairs whose measurements differ by over 30%. The plane of lowest toughness was one that is seen to cleave most readily in 36 of 47 crystals. In a sample of planes, a finer k-mesh or a thicker slab moved the work by under 1%, but by 3% where a face reconstructs deeply. Single points in a second code, our DFT code, on the same structures gave most works within 2%, and all within about 4%. With dispersion a slab still attracts its images: twice the vacuum raised such functionals' works by up to 0.013 J/m², which is 3% of a layered crystal's. A harder search of the wider cells was then added wherever a wider form competes, except in metallic elements, but such a plane may have a still lower one. The traction is that of the cut of the lowest rigid work, and on the learned potential another cut's peak is over 10% lower in 4% of planes.", "doubts": ["Some of these results are doubtful; see the notes after them."], "rigid_work_of_separation_J_per_m2": {"r2SCAN": 9.3, "PBEsol": 9.17, "r2SCAN+rVV10": 9.77}, "relaxed_work_of_separation_J_per_m2": {"r2SCAN": 7.1, "PBEsol": 7.05, "r2SCAN+rVV10": 7.63, "HSE06": 7.12}, "relaxed_work_of_separation_in_a_wider_cell_J_per_m2": {"r2SCAN": 5.61, "PBEsol": 5.59, "r2SCAN+rVV10": 6.14, "HSE06": 5.55}, "agreement_on_the_lowest_work": "The methods span 0.59 J/m², or 10% of their mean size.", "peak_traction_GPa": {"r2SCAN": 53.9, "PBEsol": 52.1, "r2SCAN+rVV10": 55.2}, "agreement_on_the_traction": "The methods span 3.1 GPa, or 6% of their mean size.", "opening_at_the_peak_r2SCAN_ang": 0.71, "Griffith_toughness_r2SCAN_MPa_sqrt_m": [1.52, 1.54], "stiffness_along_the_normal_r2SCAN_GPa": 444, "cut": {"bonds_broken_in_the_cell": "8 Sc–N of 2.25 Å", "outermost_atoms": "1 Sc + 1 N on both faces", "gap_between_its_atomic_planes_ang": 0.92, "bonds_broken_per_nm2": 32.3, "rigid_work_per_broken_bond_r2SCAN_eV": 1.8}, "perfect_crystal_r2SCAN": {"space_group": "Fm-3m (225)", "conventional_cell_to_which_the_indices_refer": {"a_ang": 4.497}, "gap_eV": 0.33, "atoms": [{"element": "Sc", "neighbours_ang": "6 N at 2.249", "bader_charge_e": 1.87}, {"element": "N", "neighbours_ang": "6 Sc at 2.249", "bader_charge_e": -1.87}]}, "starts_on_the_coarser_mesh_r2SCAN": [{"start": "the rigid cut", "work_J_per_m2": 7.12}, {"start": "the rigid cut", "cut": {"bonds_broken_in_the_cell": "8 Sc–N of 2.25 Å", "outermost_atoms": "1 N on the upper face and 1 Sc on the lower", "shape": "it shares one atomic plane's atoms between the sides"}, "work_J_per_m2": 9.4}, {"start": "the potential's lowest", "work_J_per_m2": 7.1, "ended": "as the one given"}, {"start": "the potential's lowest", "cut": {"bonds_broken_in_the_cell": "8 Sc–N of 2.25 Å", "outermost_atoms": "1 N on the upper face and 1 Sc on the lower", "shape": "it shares one atomic plane's atoms between the sides"}, "work_J_per_m2": 8.25}, {"start": "a trial of moments", "cut": {"bonds_broken_in_the_cell": "8 Sc–N of 2.25 Å", "outermost_atoms": "1 N on the upper face and 1 Sc on the lower", "shape": "it shares one atomic plane's atoms between the sides"}, "work_J_per_m2": 8.62}, {"start": "a trial of moments", "cut": {"bonds_broken_in_the_cell": "8 Sc–N of 2.25 Å", "outermost_atoms": "1 N on the upper face and 1 Sc on the lower", "shape": "it shares one atomic plane's atoms between the sides"}, "work_J_per_m2": 7.93}, {"start": "a trial of moments on every atom", "cut": {"bonds_broken_in_the_cell": "8 Sc–N of 2.25 Å", "outermost_atoms": "1 N on the upper face and 1 Sc on the lower", "shape": "it shares one atomic plane's atoms between the sides"}, "work_J_per_m2": 7.93}, {"start": "a shake of the best", "work_J_per_m2": 7.1}, {"start": "the potential's lowest", "cells": 2, "cut": "another, which is stepped", "work_J_per_m2": 5.61, "ended": "as the one given"}, {"start": "the potential's lowest", "cells": 2, "work_J_per_m2": 5.96}, {"start": "a shake of the best", "cells": 2, "cut": "another, which is stepped", "work_J_per_m2": 5.61}], "relaxed_slab_r2SCAN": {"slab_gap_eV": 0.06, "work_function_eV": 2.07, "outermost_atoms_of_either_face": [{"element": "Sc", "depth_ang": 0.0, "moved_outwards_ang": 0.45, "moved_sideways_ang": 2.03, "neighbours_ang": "1 N at 1.961, 2 N at 2.071, 1 Sc at 2.601", "bader_charge_e": 1.61}, {"element": "N", "depth_ang": 0.59, "moved_outwards_ang": -0.13, "moved_sideways_ang": 0.01, "neighbours_ang": "1 Sc at 1.961, 2 Sc at 2.126, 1 Sc at 2.281", "bader_charge_e": -1.75}, {"element": "N", "depth_ang": 1.21, "moved_outwards_ang": 0.17, "moved_sideways_ang": 0.18, "neighbours_ang": "2 Sc at 2.071, 1 Sc at 2.323, 2 Sc at 2.388", "bader_charge_e": -1.78}, {"element": "Sc", "depth_ang": 1.38, "moved_outwards_ang": -0.01, "moved_sideways_ang": 0.12, "neighbours_ang": "2 N at 2.126, 1 N at 2.204, 2 N at 2.289", "bader_charge_e": 1.89}, {"element": "N", "depth_ang": 2.32, "moved_outwards_ang": -0.03, "moved_sideways_ang": 0.06, "neighbours_ang": "3 Sc at 2.169, 2 Sc at 2.289", "bader_charge_e": -1.84}], "structure": {"cell_ang": [[3.18, 0.0, 0.0], [0.0, 7.79, 0.0], [0.0, 0.0, 27.2]], "atoms_ang": ["Sc 1.590 -0.561 5.795", "N -4.770 9.100 6.383", "Sc 3.180 -5.311 7.175", "N -3.180 6.675 7.002", "Sc 4.770 -7.696 8.312", "N -1.590 3.831 8.112", "Sc 6.360 -10.421 8.762", "N 0.000 1.315 9.047", "Sc 7.950 -12.900 9.947", "N 1.590 -1.283 9.902", "Sc 9.540 -15.594 10.885", "N 3.180 -3.883 10.850", "Sc 11.130 -18.175 11.758", "N 4.770 -6.491 11.758", "Sc 12.720 -20.771 12.676", "N 6.360 -9.087 12.676", "Sc 14.310 -23.368 13.594", "N 7.950 -11.684 13.594", "Sc 15.900 -25.964 14.512", "N 9.540 -14.280 14.512", "Sc 17.490 -28.561 15.430", "N 11.130 -16.877 15.430", "Sc 19.080 -31.142 16.303", "N 12.720 -19.484 16.338", "Sc 20.670 -33.836 17.241", "N 14.310 -22.085 17.286", "Sc 22.260 -36.315 18.426", "N 15.900 -24.682 18.141", "Sc 23.850 -39.040 18.876", "N 17.490 -27.199 19.076", "Sc 25.440 -41.425 20.013", "N 19.080 -30.042 20.186", "Sc 27.030 -46.175 21.393", "N 20.670 -32.467 20.805"]}}, "slab_in_the_wider_cell_r2SCAN": {"cell": "6.36 × 7.79 Å", "sort": "a stepped cut, which shares the atoms otherwise between the sides", "slab_gap_eV": 0.78, "ionisation_energy_of_the_highest_filled_level_which_may_be_a_surface_state_eV": 3.65, "outermost_atoms_of_either_face": [{"element": "Sc", "depth_ang": 0.0, "neighbours_ang": "2 N at 1.960, 1 N at 2.113", "bader_charge_e": 1.7}, {"element": "N", "depth_ang": 0.03, "neighbours_ang": "2 Sc at 1.988, 1 Sc at 2.073", "bader_charge_e": -1.72}, {"element": "N", "depth_ang": 0.89, "neighbours_ang": "1 Sc at 1.960, 1 Sc at 2.112, 1 Sc at 2.139, 1 Sc at 2.157", "bader_charge_e": -1.74}, {"element": "Sc", "depth_ang": 0.92, "neighbours_ang": "1 N at 1.988, 1 N at 2.078, 1 N at 2.127, 1 N at 2.211", "bader_charge_e": 1.75}, {"element": "Sc", "depth_ang": 1.3, "neighbours_ang": "1 N at 2.073, 2 N at 2.157, 2 N at 2.506, 1 N at 2.572", "bader_charge_e": 1.9}], "structure": {"cell_ang": [[6.36, 0.0, 0.0], [0.0, 7.79, 0.0], [0.0, 0.0, 28.1]], "atoms_ang": ["Sc 1.590 -2.240 6.388", "N -3.336 6.547 7.278", "Sc 6.207 -5.149 7.306", "N -1.590 9.385 6.415", "Sc 3.333 -5.149 7.306", "N -1.590 3.830 8.220", "Sc 7.950 -7.828 8.256", "N 0.156 6.548 7.277", "Sc 4.770 -7.833 7.684", "N 0.035 1.350 8.988", "Sc 9.604 -10.341 8.954", "N 1.590 3.928 7.743", "Sc 6.296 -10.342 8.954", "N 1.590 -1.299 9.951", "Sc 11.130 -13.001 9.968", "N 3.145 1.350 8.986", "Sc 7.950 -13.003 9.960", "N 3.162 -3.898 10.847", "Sc 12.693 -15.593 10.835", "N 4.770 -1.331 9.911", "Sc 9.567 -15.593 10.836", "N 4.769 -6.514 11.752", "Sc 14.310 -18.184 11.735", "N 6.378 -3.897 10.845", "Sc 11.130 -18.180 11.752", "N 6.360 -9.087 12.676", "Sc 15.900 -20.772 12.676", "N 7.951 -6.488 11.742", "Sc 12.720 -20.772 12.676", "N 7.950 -11.684 13.594", "Sc 17.490 -23.368 13.594", "N 9.540 -9.087 12.676", "Sc 14.310 -23.368 13.594", "N 9.540 -14.280 14.512", "Sc 19.080 -25.965 14.512", "N 11.130 -11.684 13.594", "Sc 15.900 -25.965 14.512", "N 11.130 -16.877 15.430", "Sc 20.670 -28.561 15.430", "N 12.720 -14.280 14.512", "Sc 17.490 -28.561 15.430", "N 12.719 -19.477 16.364", "Sc 22.260 -31.153 16.353", "N 14.310 -16.877 15.430", "Sc 19.080 -31.149 16.371", "N 14.292 -22.067 17.260", "Sc 23.823 -33.740 17.270", "N 15.901 -19.451 16.354", "Sc 20.698 -33.740 17.271", "N 15.900 -24.634 18.194", "Sc 25.440 -36.330 18.146", "N 17.508 -22.066 17.258", "Sc 22.260 -36.332 18.138", "N 17.525 -27.315 19.119", "Sc 27.095 -38.991 19.152", "N 19.081 -24.666 18.155", "Sc 23.786 -38.991 19.152", "N 19.080 -29.892 20.363", "Sc 28.620 -41.500 20.421", "N 20.635 -27.314 19.118", "Sc 25.440 -41.504 19.849", "N 20.514 -32.512 20.828", "Sc 30.057 -44.184 20.800", "N 22.261 -29.795 19.885", "Sc 27.184 -44.184 20.799", "N 22.260 -35.349 21.691", "Sc 31.800 -47.092 21.717", "N 24.007 -32.512 20.828"]}}, "notes_on_the_results": {"doubts": ["The narrow slab's relaxation reaches its held middle, whose bonds changed by up to 2.0% and whose forces reach 0.5 eV/Å. So a thicker slab may give a lower work."]}, "run_times": ["r²SCAN relaxation of the crystal, in VASP (2 atoms): 120 s on 16 vCPUs (Intel Xeon).", "a search of cuts and their faces on the learned potential PET-MAD, 2 runs (34 atoms): 238 to 357 s each on 16 vCPUs (AMD EPYC).", "r²SCAN relaxation of a slab, in VASP, 12 runs (34 to 68 atoms): 1,210 to 4,376 s each on 32 vCPUs (AMD EPYC, Intel Xeon).", "r²SCAN trial of moments, in VASP, 4 runs (34 to 68 atoms): 907 to 4,457 s each on 32 vCPUs (AMD EPYC, Intel Xeon).", "r²SCAN relaxation of a slab, from a shake, in VASP, 2 runs (34 to 68 atoms): 1,527 to 6,340 s each on 32 vCPUs (AMD EPYC, Intel Xeon).", "r²SCAN single point of a slab, in VASP, 9 runs (34 to 68 atoms): 362 to 4,311 s each on 32 vCPUs (AMD EPYC, Intel Xeon).", "r²SCAN single point of the closed cell, in VASP, 2 runs (34 atoms): 263 to 322 s each on 32 vCPUs (AMD EPYC).", "r²SCAN single point of a partly opened cut, in VASP, 11 runs (34 atoms): 239 to 1,199 s each on 32 vCPUs (AMD EPYC, Intel Xeon).", "PBEsol relaxation of the crystal, in VASP (2 atoms): 17 s on 16 vCPUs (AMD EPYC).", "PBEsol single point of the closed cell, in VASP (34 atoms): 151 s on 32 vCPUs (AMD EPYC).", "PBEsol single point of a slab, in VASP, 5 runs (34 to 68 atoms): 404 to 1,985 s each on 32 vCPUs (AMD EPYC).", "PBEsol single point of a partly opened cut, in VASP (34 atoms): 198 s on 32 vCPUs (Intel Xeon).", "r²SCAN+rVV10 single point of the closed cell, in VASP (34 atoms): 383 s on 32 vCPUs (AMD EPYC).", "r²SCAN+rVV10 single point of a slab, in VASP, 4 runs (34 to 68 atoms): 585 to 3,143 s each on 32 vCPUs (AMD EPYC, Intel Xeon).", "r²SCAN+rVV10 single point of a partly opened cut, in VASP (34 atoms): 367 s on 32 vCPUs (AMD EPYC).", "HSE06 single point of the closed cell, in VASP (34 atoms): 5,385 s on 32 vCPUs (AMD EPYC).", "HSE06 single point of a slab, in VASP, 3 runs (34 to 68 atoms): 5,838 to 16,279 s each on 32 vCPUs (AMD EPYC, Intel Xeon).", "a search of faces in a wider cell on the learned potential PET-MAD, 8 runs (68 atoms): 854 to 5,696 s each on 16 vCPUs (AMD EPYC, Intel Xeon).", "r²SCAN phonons and stiffness of the unstrained crystal, in VASP (32 atoms): 415 s on 32 vCPUs (AMD EPYC)."]}